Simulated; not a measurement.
{"material": "A monolayer of AgSbP₂Se₆, of CuInP₂S₆'s type, with 180° walls", "method": "Plane-wave PAW DFT in VASP, with static nuclei and no spin or spin–orbit coupling, for a free-standing layer. The layer's type of structure is assumed, and it may never have been made in that form. Stripes of the two polarities, with two uncharged walls along the first lattice vector, are relaxed in PBEsol and LDA, each on its own uniform layer's lattice, at 400 eV and 5×2 k-points in the wider cell. The starts aren't shaken, so a wall may be at a minimum or at the top of its barrier to motion, and no reconstruction was searched for. The FFT grids are set by hand, so that compared runs share them, and VASP warns wherever one is under its accurate size.", "definitions": "The cell is hexagonal, with 10 atoms. The polar shift is the height of the mobile ion (Cu or Ag) over the middle of the chalcogens' two planes. A wall's energy is half the stripes' over the uniform layer's in the same cell, per length, and is negative if stripes are preferred. The stripes' stray fields and the layer's bending add to it, so it goes on changing with their width. It's a lone wall's only where the stripes reach nearly the whole uniform shift. Its width is twice the uniform shift over the steepest gradient between rows, and so can't be much under their spacing.", "known_errors": ["These walls weren't checked against measurements. Their energy follows the depth of the polar well, which differs widely between the methods."], "doubts": ["Some of these results are doubtful; see the notes after them."], "walls that start between two rows of mobile ions, in a period of 2 cells": {"the_stripes_vanish_in": ["PBEsol"], "they_relax_to_another_form": {"change": "The layer buckles, and mobile ions leave their usual sites or the other metal gains a seventh neighbour.", "its_energy_over_the_uniform_layer's_meV_per_cell": {"LDA": 42.2}}}, "walls that start between two rows of mobile ions, in a period of 4 cells": {"they_relax_to_another_form": {"change": "The layer buckles, and mobile ions leave their usual sites or the other metal gains a seventh neighbour.", "its_energy_over_the_uniform_layer's_meV_per_cell": {"PBEsol": 8.6, "LDA": 15.9}}}, "notes_on_the_results": {"doubts": ["In PBEsol and LDA the wider stripes relax to another form, so no wall is given for those.", "No result for r²SCAN+rVV10: The layer has no polar well, and so no wall."]}, "run_times": ["r²SCAN+rVV10 relaxation in VASP, 3 runs (10 atoms): 175 to 1,840 s each on 16 vCPUs (AMD EPYC, Intel Xeon).", "r²SCAN+rVV10 relaxation in VASP (10 atoms): 216 s on 8 vCPUs (AMD EPYC).", "PBEsol relaxation in VASP (10 atoms): 1,131 s on 8 vCPUs (AMD EPYC).", "PBEsol relaxation in VASP, 5 runs (10 to 20 atoms): 141 to 1,838 s each on 16 vCPUs (AMD EPYC, Intel Xeon).", "PBEsol relaxation in VASP, 5 runs (40 atoms): 335 to 2,060 s each on 32 vCPUs (AMD EPYC, Intel Xeon).", "LDA relaxation in VASP (10 atoms): 1,466 s on 8 vCPUs (Intel Xeon).", "LDA relaxation in VASP, 4 runs (10 to 20 atoms): 161 to 1,862 s each on 16 vCPUs (AMD EPYC, Intel Xeon).", "LDA relaxation in VASP, 4 runs (40 atoms): 350 to 2,054 s each on 32 vCPUs (AMD EPYC)."]}